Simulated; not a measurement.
{"material": "I-42d AgAlSe₂(101) on F-43m AlP(100)", "family": "junctions of semiconductors and insulators", "design": {"substrate": "AlP", "film": "AgAlSe2", "fit": 1}, "method": "One abrupt interface between two stoichiometric slabs in vacuum, at 0 K, with the film strained to the substrate. Indices are on the axes of each space group's standard setting. Each crystal was relaxed beforehand in r²SCAN+rVV10 in VASP. The learned potential PET-MAD ranked its faces and endings, and with D3 chose the arrangement, and but for magnetic metals and some other magnets set the film's thinning and inner displacements and each slab's far face, which DFT holds as they are. r²SCAN+rVV10 in our DFT code (PAW, 480 eV, dipole correction) relaxed up to 6 Å on each side of the interface, and the same atoms of each slab alone, for up to three pairs of endings. The values are those of the pair with the highest work of separation less the cost of its two cuts, which is the potential's less what the bare slabs gain in DFT. Band edges are those of the unstrained bulk crystals in HSE06, plus any spin–orbit shift from r²SCAN in VASP, lined up by the atoms' potentials in each slab's middle, and followed to the interface along any field there.", "check_against_measurements": {"summary": "The valence offsets were compared with published measurements on 103 pairs, whatever face was measured, and the conduction offsets on 40, many of them derived from measured gaps. They were 0.91 and 0.93 eV off (root mean square). Half of the valence offsets were within 0.38 eV, but 19 missed by over 1 eV, and the worst by 3.9 eV. Sorted afterwards, those with a face that is said to be made neutral by a partly filled plane, or with a warning of a field, did no better than predicting no change, and those with a gap of over 6 eV were about 1.2 eV off. The work and the dipole are unchecked. About a fifth of the library was added after this comparison: most of its magnets, ordered alloys and semimetals, every crystal of over 24 atoms, and those with Pr, Nd or a noble gas.", "properties": {"valence offset": {"bar": "missed, with a mean error in a change of 0.92 eV, against a bar of 0.35 and 1.76 for predicting no change", "least_change_taken_as_resolved": "0.95 eV"}, "conduction offset": {"bar": "missed, with a mean error in a change of 0.70 eV, against a bar of 0.35 and 1.42 for predicting no change", "least_change_taken_as_resolved": "0.95 eV"}}}, "known_limit": "Our DFT code often warns that a k-mesh, which is shifted off Γ, lacks the crystal's symmetry. For 107 bulk crystals with that warning, the HSE06 gaps were within 0.1 eV of VASP's. Its effect on the slabs is untested.", "warnings": ["Nothing tests how far the two crystals would react in time, or whether this interface could be grown. Other faces, endings or oxygen contents can give very different values."], "caution": "Some of these results are doubtful; see the notes after them.", "substrate": {"formula": "AlP", "space_group": "F-43m", "lattice_lengths_A": [5.464, 5.464, 5.464], "face": "(100)", "cells_in_the_ending": 2, "outer_planes_before_relaxing": "Al, P₂ at 1.4 Å, Al₂ at 2.7 Å", "on_the_relaxed_bare_face": "each element's outermost atom lies at a depth of 0.0 Å for Al and 0.0 Å for P", "hse06_gap_eV": 2.27, "r2scan_rvv10_gap_without_spin_orbit_coupling_eV": 1.86, "spin_orbit_coupling_included": false, "bare_ionisation_energy_eV": 6.11, "bare_electron_affinity_eV": 3.85}, "film": {"formula": "AgAlSe2", "space_group": "I-42d", "lattice_lengths_A": [5.976, 5.976, 10.875], "face": "(101)", "cells_in_the_ending": 1, "outer_planes_before_relaxing": "Ag, Se at 0.7 Å, Ag at 1.3 Å, Se at 2.2 Å", "on_the_relaxed_bare_face": "each element's outermost atom lies at a depth of 0.0 Å for Se, 0.6 Å for Ag and 2.1 Å for Al", "note": "The lattice lengths are the unstrained crystal's, and the bare levels the strained film's.", "hse06_gap_eV": 2.31, "r2scan_rvv10_gap_without_spin_orbit_coupling_eV": 1.78, "spin_orbit_coupling_included": true, "bare_ionisation_energy_eV": 6.18, "bare_electron_affinity_eV": 3.87}, "fit": "4 cells of AgAlSe₂(101) on 10 of AlP(100), with [10-1] along [02-1], in 149.3 Å² and 268 atoms; the film is strained by +2.2% and −1.6% in the plane and −0.5% along its normal", "values": {"valence_offset_eV": -0.21, "conduction_offset_eV": -0.16, "work_of_separation_J_per_m2": 0.97, "shortest_distance_across_A": 2.29, "interface_dipole_eV": -0.15, "alignment": "staggered (type II), with the lower conduction edge in AgAlSe₂ and the higher valence edge in AlP"}, "standard_errors": {}, "definitions": {"valence_offset_eV": "The film's valence edge less the substrate's.", "conduction_offset_eV": "The film's conduction edge less the substrate's.", "work_of_separation_J_per_m2": "The energy to part the interface into two relaxed slabs, with the film still strained.", "shortest_distance_across_A": "The shortest distance between an atom of the substrate and one of the film.", "interface_dipole_eV": "How far joining raises the film's levels against the substrate's, from where a common vacuum level puts them."}, "search": ["the learned potential PET-MAD, with D3's dispersion, relaxed 96 placings of 4 pairs of endings, and has a work of separation of 0.99 J/m² for this one", "AlP(100) is made neutral by a partly filled outer plane, and ends, before relaxing and in 2 cells of its face, in Al, P₂ at 1.4 Å, Al₂ at 2.7 Å", "AgAlSe₂ ends, before relaxing and in one cell of its face, in Ag, Se at 0.7 Å, Ag at 1.3 Å, Se at 2.2 Å"], "other_endings": ["in the same DFT with AlP ending in P, Al₂ at 1.4 Å, P₂ at 2.7 Å and AgAlSe₂ ending in Se, Al at 0.5 Å, Se at 1.1 Å, Al at 1.8 Å, which ranks 0.12 J/m² behind: valence offset −0.01 eV, conduction offset +0.04 eV, dipole −0.98 eV and work of separation 1.15 J/m², with a bare ionisation energy of 7.37 eV for AlP, a bare ionisation energy of 6.40 eV for AgAlSe₂ and Al–P nearest across (its joined cell's furthest atom, of Se, moved 1.24 Å; less sure, for states deep in a bare slab's gap, a rearranged joined cell and the start of a reaction or of mixing)", "in the same DFT with AgAlSe₂ ending in Se, Al at 0.5 Å, Se at 1.1 Å, Al at 1.8 Å, which ranks 0.23 J/m² behind: valence offset −0.70 eV, conduction offset −0.66 eV, dipole −0.41 eV and work of separation 0.74 J/m², with a bare ionisation energy of 6.40 eV for AgAlSe₂ and Al–P nearest across (its joined cell's furthest atom, of Al, moved 1.58 Å; less sure, for a rearranged joined cell and a rearranged bare slab)"], "bonding": "shortest distance across 2.29 Å (Se–Al, the film's atom first); contacts within 1.17 times their covalent radii and 0.7 Å of both atoms' shortest: Se–Al 2.7 per nm² at 2.29–2.41 Å, Ag–P 7.4 per nm² at 2.44–2.91 Å, Ag–Al 2.7 per nm² at 2.52–3.02 Å", "structure": {"cell_A": [[-3.863, 11.59, 0.0], [-11.59, -3.863, 0.0], [0.0, 0.0, 51.84]], "symbols": "Al P P Al Al P P Al Al P P Al Al P P Al Al P P Al Al P P Al Al P P Al Al P P Al Al P P Al Al P P Al Al P P Al Al P P Al Al P P Al Al P P Al Al P P Al Al P P Al Al P P Al Al P P Al Al P P Al Al P P Al Al P P Al Al P P Al Al P P Al Al P P Al Al P P Al Al P P Al Al P P Al Al P P Al Al P P Al Al P P Al Al P P Al Al P P Al Al P P Al Al P P Al Al P P Al Se Al Se Al Se Ag Se Ag Se Al Se Al Se Ag Se Ag Se Al Se Al Se Ag Se Ag Se Al Se Al Se Ag Se Ag Se Al Se Al Se Ag Se Ag Se Al Se Al Se Ag Se Ag Se Al Se Al Se Ag Se Ag Se Al Se Al Se Ag Se Ag Se Al Se Al Se Ag Se Ag Se Al Se Al Se Ag Se Ag Se Al Se Al Se Ag Se Ag Se Al Se Al Se Ag Se Ag Se Al Se Al Se Ag Se Ag Se Al Se Al Se Ag Se Ag Se Al Se Al Se Ag Se Ag Se Al Se Al Se Ag Se Ag", "substrate_atoms": 140, "positions_from_the_learned_potential_A": [[-5.79, 1.93, 6.79], [-9.66, 3.62, 6.76], [-5.79, 4.12, 6.77], [-7.73, 0.0, 8.17], [-7.73, 3.86, 8.18], [-7.74, 5.79, 9.56], [-7.71, 1.93, 9.57], [-9.66, 5.8, 10.94], [-9.66, 1.93, 10.92], [-9.66, 3.86, 12.29], [-5.8, 3.86, 12.29], [-11.59, 3.86, 13.66], [-7.73, 3.86, 13.66], [-7.73, 5.8, 15.02], [-7.73, 1.93, 15.02], [-5.8, 1.93, 16.39], [-9.66, 1.93, 16.39], [-9.66, 3.86, 17.76], [-5.8, 3.86, 17.76], [-11.59, 3.86, 19.11], [-7.72, 3.91, 19.14], [-7.72, 5.84, 20.56], [-7.74, 1.94, 20.44], [-9.7, 5.84, 21.9], [-9.7, 1.89, 21.76], [-9.8, 3.8, 23.1], [-5.67, 3.81, 23.25], [-7.77, 3.98, 24.03], [-9.65, 5.8, 6.79], [-13.52, 7.48, 6.76], [-9.66, 7.98, 6.77], [-11.59, 3.86, 8.17], [-11.59, 7.72, 8.18], [-7.74, -1.93, 9.56], [-11.57, 5.79, 9.57], [-9.66, -1.93, 10.94], [-13.52, 5.79, 10.92], [-13.52, 7.73, 12.29], [-9.66, 7.73, 12.29], [-3.86, 11.59, 13.66], [-11.59, 7.73, 13.66], [-7.73, -1.93, 15.02], [-11.59, 5.8, 15.02], [-9.66, 5.8, 16.39], [-13.52, 5.8, 16.39], [-13.52, 7.73, 17.76], [-9.66, 7.73, 17.76], [-3.87, 11.56, 19.13], [-11.59, 7.73, 19.1], [-7.69, -1.92, 20.44], [-11.56, 5.81, 20.44], [-9.67, -1.93, 21.74], [-13.48, 5.74, 21.8], [-13.68, 7.69, 23.01], [-9.64, 7.77, 23.32], [-11.76, 8.14, 24.09], [-9.65, -1.93, 6.79], [-1.93, 3.62, 6.76], [-9.66, 0.25, 6.77], [-15.45, 7.73, 8.17], [-11.59, -0.0, 8.18], [-11.61, 1.93, 9.56], [-11.57, -1.93, 9.57], [-13.52, 1.93, 10.94], [-1.93, 1.93, 10.92], [-1.93, 3.86, 12.29], [-9.66, -0.0, 12.29], [-3.86, 3.86, 13.66], [-11.59, -0.0, 13.66], [-11.59, 1.93, 15.02], [-11.59, -1.93, 15.02], [-9.66, -1.93, 16.39], [-1.93, 1.93, 16.39], [-1.93, 3.86, 17.76], [-9.66, -0.0, 17.76], [-3.86, 3.88, 19.14], [-11.6, -0.01, 19.09], [-11.64, 1.91, 20.43], [-11.63, -1.93, 20.42], [-13.48, 1.93, 21.9], [-1.97, 1.96, 21.81], [-2.08, 3.84, 23.24], [-9.64, -0.01, 23.12], [-11.63, -0.56, 24.08], [-13.52, 1.93, 6.79], [-5.79, 7.48, 6.76], [-13.52, 4.12, 6.77], [-3.86, 3.86, 8.17], [-3.86, 7.72, 8.18], [-3.88, 9.66, 9.56], [-3.85, 5.79, 9.57], [-5.79, 9.66, 10.94], [-5.8, 5.79, 10.92], [-5.8, 7.73, 12.29], [-13.52, 3.86, 12.29], [-7.73, 7.73, 13.66], [-3.86, 7.73, 13.66], [-3.86, 9.66, 15.02], [-3.86, 5.8, 15.02], [-1.93, 5.8, 16.39], [-5.8, 5.8, 16.39], [-5.8, 7.73, 17.76], [-13.52, 3.86, 17.76], [-7.72, 7.74, 19.15], [-3.87, 7.7, 19.13], [-3.85, 9.61, 20.49], [-3.87, 5.81, 20.55], [-5.7, 9.66, 21.97], [-5.79, 5.81, 21.97], [-5.76, 7.76, 23.46], [-13.2, 3.89, 23.25], [-3.59, 7.43, 24.23], [-5.79, 9.66, 6.79], [-5.79, -0.25, 6.76], [-1.93, 0.25, 6.77], [-7.73, 7.73, 8.17], [-3.86, -0.0, 8.18], [-3.88, 1.93, 9.56], [-7.71, 9.66, 9.57], [-5.79, 1.93, 10.94], [-9.66, 9.66, 10.92], [-5.8, -0.0, 12.29], [-1.93, -0.0, 12.29], [-7.73, -0.0, 13.66], [-3.86, -0.0, 13.66], [-3.86, 1.93, 15.02], [-7.73, 9.66, 15.02], [-5.8, 9.66, 16.39], [-9.66, 9.66, 16.39], [-5.8, -0.0, 17.76], [-1.93, -0.0, 17.76], [-7.72, 0.01, 19.1], [-3.86, -0.03, 19.13], [-3.9, 1.92, 20.46], [-7.66, 9.65, 20.56], [-5.83, 1.94, 21.82], [-9.64, 9.66, 21.85], [-5.88, 0.03, 23.19], [-1.77, 0.09, 23.24], [-3.83, -0.06, 24.15], [-12.12, 4.83, 45.08], [-12.58, 2.87, 43.98], [-5.18, 3.12, 44.23], [-11.74, -0.93, 43.44], [-3.03, 6.38, 42.88], [-3.82, 3.92, 42.12], [-1.46, 2.94, 41.41], [-13.22, 3.49, 40.86], [-5.32, 4.04, 39.94], [-11.99, -0.06, 39.47], [-3.39, 7.25, 38.82], [-4.04, 5.04, 38.17], [-2.02, 3.84, 37.71], [-13.48, 4.36, 36.86], [-11.21, 3.15, 36.22], [-12.31, 0.83, 35.57], [-3.45, 8.12, 34.73], [-4.34, 5.94, 34.26], [-2.5, 4.56, 33.61], [-3.14, 2.36, 32.96], [-11.75, 4.05, 32.5], [-12.58, 1.67, 31.65], [-4.52, 2.4, 31.01], [-4.5, 6.79, 30.47], [-2.54, 5.29, 29.58], [-3.53, 3.2, 29.01], [-12.44, 4.7, 28.33], [-13.12, 2.48, 27.7], [-5.14, 2.99, 27.29], [-10.43, 5.43, 26.98], [-3.35, 6.14, 26.19], [-3.87, 3.72, 24.99], [-1.5, 1.94, 45.08], [-1.95, -0.03, 43.98], [-10.01, 7.95, 44.23], [-4.98, 7.77, 43.44], [-3.99, -0.38, 42.88], [-8.65, 8.75, 42.12], [-6.29, 7.77, 41.41], [-2.6, 0.6, 40.86], [-10.14, 8.87, 39.94], [-5.23, 8.63, 39.47], [-4.36, 0.49, 38.82], [-8.87, 9.87, 38.17], [-6.85, 8.67, 37.71], [-2.86, 1.46, 36.86], [-0.58, 0.26, 36.22], [-5.55, 9.52, 35.57], [-4.42, 1.36, 34.73], [-5.3, -0.82, 34.26], [-7.33, 9.39, 33.61], [-7.97, 7.18, 32.96], [-1.13, 1.15, 32.5], [-5.82, 10.36, 31.65], [-9.35, 7.23, 31.01], [-5.78, 0.15, 30.27], [-7.43, 10.29, 29.68], [-8.18, 8.09, 29.15], [-1.68, 1.79, 28.42], [-2.34, -0.45, 27.81], [-9.82, 8.03, 27.45], [-11.9, -1.01, 26.49], [-4.1, -0.85, 26.3], [-7.79, 8.31, 24.89], [-6.33, 6.77, 45.08], [-6.78, 4.8, 43.98], [-10.98, 1.19, 44.23], [-5.94, 1.0, 43.44], [-8.82, 4.45, 42.88], [-9.62, 1.99, 42.12], [-7.26, 1.01, 41.41], [-7.43, 5.43, 40.86], [-11.11, 2.11, 39.94], [-6.2, 1.87, 39.47], [-9.19, 5.32, 38.82], [-9.83, 3.11, 38.17], [-7.82, 1.9, 37.71], [-7.69, 6.29, 36.86], [-5.41, 5.08, 36.22], [-6.51, 2.76, 35.57], [-9.25, 6.18, 34.73], [-10.13, 4.01, 34.26], [-8.29, 2.63, 33.61], [-8.94, 0.42, 32.96], [-5.96, 5.98, 32.5], [-6.79, 3.6, 31.65], [-10.31, 0.46, 31.01], [-10.53, 4.91, 30.26], [-8.38, 3.54, 29.47], [-9.28, 1.35, 28.98], [-6.27, 6.79, 28.55], [-6.87, 4.54, 27.84], [-11.0, 1.48, 27.07], [-5.38, 8.0, 26.28], [-8.09, 5.27, 25.95], [-11.33, 3.33, 25.02], [-7.29, 0.0, 45.08], [-7.75, -1.96, 43.98], [-4.22, 9.88, 44.23], [-10.77, 5.83, 43.44], [-9.79, -2.31, 42.88], [-14.45, 6.82, 42.12], [-12.09, 5.84, 41.41], [-8.39, -1.34, 40.86], [-4.35, 10.8, 39.94], [-11.03, 6.7, 39.47], [-10.16, -1.44, 38.82], [-14.66, 7.94, 38.17], [-12.65, 6.73, 37.71], [-8.65, -0.47, 36.86], [-6.38, -1.68, 36.22], [-11.34, 7.59, 35.57], [-10.21, -0.58, 34.73], [-11.1, -2.75, 34.26], [-13.12, 7.46, 33.61], [-13.77, 5.25, 32.96], [-6.92, -0.78, 32.5], [-11.62, 8.43, 31.65], [-3.55, 9.16, 31.01], [-11.47, -1.82, 30.35], [-13.24, 8.33, 29.6], [-14.19, 6.22, 28.99], [-7.43, 0.06, 28.22], [-7.85, -2.28, 28.03], [-4.11, 10.24, 27.09], [-7.75, -0.6, 24.63], [-9.0, -2.52, 25.99], [-11.5, -3.17, 24.81]], "relaxed_positions_A": [[-5.79, 1.93, 6.79], [-9.66, 3.62, 6.76], [-5.79, 4.12, 6.77], [-7.73, 0.0, 8.17], [-7.73, 3.86, 8.18], [-7.74, 5.79, 9.56], [-7.71, 1.93, 9.57], [-9.66, 5.8, 10.94], [-9.66, 1.93, 10.92], [-9.66, 3.86, 12.29], [-5.8, 3.86, 12.29], [-11.59, 3.86, 13.66], [-7.73, 3.86, 13.66], [-7.73, 5.8, 15.02], [-7.73, 1.93, 15.02], [-5.8, 1.93, 16.39], [-9.66, 1.93, 16.39], [-9.66, 3.86, 17.76], [-5.8, 3.86, 17.76], [-11.59, 3.86, 19.11], [-7.73, 3.91, 19.15], [-7.72, 5.84, 20.57], [-7.74, 1.94, 20.46], [-9.69, 5.82, 21.92], [-9.7, 1.9, 21.77], [-9.78, 3.79, 23.14], [-5.66, 3.83, 23.28], [-7.76, 3.98, 24.07], [-9.65, 5.8, 6.79], [-13.52, 7.48, 6.76], [-9.66, 7.98, 6.77], [-11.59, 3.86, 8.17], [-11.59, 7.72, 8.18], [-7.74, -1.93, 9.56], [-11.57, 5.79, 9.57], [-9.66, -1.93, 10.94], [-13.52, 5.79, 10.92], [-13.52, 7.73, 12.29], [-9.66, 7.73, 12.29], [-3.86, 11.59, 13.66], [-11.59, 7.73, 13.66], [-7.73, -1.93, 15.02], [-11.59, 5.8, 15.02], [-9.66, 5.8, 16.39], [-13.52, 5.8, 16.39], [-13.52, 7.73, 17.76], [-9.66, 7.73, 17.76], [-3.87, 11.56, 19.12], [-11.58, 7.74, 19.11], [-7.68, -1.92, 20.46], [-11.54, 5.8, 20.44], [-9.66, -1.94, 21.75], [-13.47, 5.69, 21.77], [-13.66, 7.64, 23.01], [-9.64, 7.77, 23.34], [-11.75, 8.06, 24.14], [-9.65, -1.93, 6.79], [-1.93, 3.62, 6.76], [-9.66, 0.25, 6.77], [-15.45, 7.73, 8.17], [-11.59, -0.0, 8.18], [-11.61, 1.93, 9.56], [-11.57, -1.93, 9.57], [-13.52, 1.93, 10.94], [-1.93, 1.93, 10.92], [-1.93, 3.86, 12.29], [-9.66, 0.0, 12.29], [-3.86, 3.86, 13.66], [-11.59, 0.0, 13.66], [-11.59, 1.93, 15.02], [-11.59, -1.93, 15.02], [-9.66, -1.93, 16.39], [-1.93, 1.93, 16.39], [-1.93, 3.86, 17.76], [-9.66, 0.0, 17.76], [-3.87, 3.89, 19.14], [-11.6, -0.01, 19.09], [-11.64, 1.91, 20.45], [-11.61, -1.93, 20.43], [-13.5, 1.97, 21.91], [-1.95, 1.99, 21.81], [-2.08, 3.86, 23.24], [-9.61, -0.01, 23.16], [-11.63, -0.46, 24.07], [-13.52, 1.93, 6.79], [-5.79, 7.48, 6.76], [-13.52, 4.12, 6.77], [-3.86, 3.86, 8.17], [-3.86, 7.72, 8.18], [-3.88, 9.66, 9.56], [-3.85, 5.79, 9.57], [-5.79, 9.66, 10.94], [-5.8, 5.79, 10.92], [-5.8, 7.73, 12.29], [-13.52, 3.86, 12.29], [-7.73, 7.73, 13.66], [-3.86, 7.73, 13.66], [-3.86, 9.66, 15.02], [-3.86, 5.8, 15.02], [-1.93, 5.8, 16.39], [-5.8, 5.8, 16.39], [-5.8, 7.73, 17.76], [-13.52, 3.86, 17.76], [-7.71, 7.75, 19.16], [-3.87, 7.7, 19.12], [-3.86, 9.62, 20.49], [-3.88, 5.81, 20.56], [-5.67, 9.67, 22.0], [-5.79, 5.82, 21.99], [-5.75, 7.77, 23.48], [-13.21, 3.89, 23.28], [-3.61, 7.47, 24.26], [-5.79, 9.66, 6.79], [-5.79, -0.25, 6.76], [-1.93, 0.25, 6.77], [-7.73, 7.73, 8.17], [-3.86, -0.0, 8.18], [-3.88, 1.93, 9.56], [-7.71, 9.66, 9.57], [-5.79, 1.93, 10.94], [-9.66, 9.66, 10.92], [-5.8, 0.0, 12.29], [-1.93, 0.0, 12.29], [-7.73, 0.0, 13.66], [-3.86, 0.0, 13.66], [-3.86, 1.93, 15.02], [-7.73, 9.66, 15.02], [-5.8, 9.66, 16.39], [-9.66, 9.66, 16.39], [-5.8, 0.0, 17.76], [-1.93, 0.0, 17.76], [-7.72, 0.01, 19.11], [-3.86, -0.03, 19.14], [-3.89, 1.93, 20.47], [-7.64, 9.66, 20.59], [-5.83, 1.96, 21.84], [-9.64, 9.66, 21.89], [-5.84, 0.04, 23.21], [-1.73, 0.16, 23.29], [-3.8, 0.04, 24.24], [-12.16, 4.82, 45.1], [-12.62, 2.86, 44.0], [-5.22, 3.11, 44.25], [-11.78, -0.94, 43.46], [-3.07, 6.37, 42.91], [-3.86, 3.91, 42.14], [-1.5, 2.93, 41.44], [-13.26, 3.48, 40.88], [-5.36, 4.03, 39.96], [-12.03, -0.07, 39.5], [-3.44, 7.24, 38.85], [-4.08, 5.03, 38.2], [-2.06, 3.83, 37.74], [-13.52, 4.35, 36.89], [-11.25, 3.14, 36.24], [-12.35, 0.81, 35.6], [-3.49, 8.1, 34.75], [-4.38, 5.93, 34.29], [-2.54, 4.55, 33.64], [-3.18, 2.34, 32.99], [-11.79, 4.03, 32.53], [-12.62, 1.66, 31.68], [-4.56, 2.39, 31.03], [-4.51, 6.76, 30.49], [-2.55, 5.27, 29.58], [-3.56, 3.18, 29.03], [-12.46, 4.67, 28.34], [-13.13, 2.45, 27.69], [-5.17, 2.98, 27.3], [-10.45, 5.41, 27.0], [-3.4, 6.14, 26.21], [-3.84, 3.7, 25.01], [-1.54, 1.93, 45.1], [-1.99, -0.04, 44.0], [-10.05, 7.94, 44.25], [-5.02, 7.75, 43.46], [-4.03, -0.39, 42.91], [-8.69, 8.74, 42.14], [-6.33, 7.76, 41.44], [-2.64, 0.58, 40.88], [-10.18, 8.86, 39.96], [-5.27, 8.62, 39.5], [-4.4, 0.48, 38.85], [-8.91, 9.86, 38.2], [-6.89, 8.65, 37.74], [-2.9, 1.45, 36.89], [-0.62, 0.24, 36.24], [-5.59, 9.51, 35.6], [-4.46, 1.34, 34.75], [-5.34, -0.83, 34.29], [-7.37, 9.38, 33.64], [-8.01, 7.17, 32.99], [-1.17, 1.14, 32.53], [-5.86, 10.35, 31.68], [-9.39, 7.21, 31.03], [-5.83, 0.14, 30.27], [-7.47, 10.27, 29.7], [-8.25, 8.07, 29.15], [-1.73, 1.76, 28.45], [-2.36, -0.48, 27.84], [-9.91, 8.03, 27.46], [-12.01, -1.01, 26.5], [-4.13, -0.85, 26.32], [-7.77, 8.37, 24.86], [-6.37, 6.75, 45.1], [-6.82, 4.79, 44.0], [-11.02, 1.17, 44.25], [-5.98, 0.99, 43.46], [-8.86, 4.44, 42.91], [-9.66, 1.98, 42.14], [-7.3, 1.0, 41.44], [-7.47, 5.41, 40.88], [-11.15, 2.1, 39.96], [-6.24, 1.86, 39.5], [-9.23, 5.31, 38.85], [-9.87, 3.1, 38.2], [-7.86, 1.89, 37.74], [-7.73, 6.28, 36.89], [-5.45, 5.07, 36.24], [-6.55, 2.75, 35.6], [-9.29, 6.17, 34.75], [-10.17, 4.0, 34.29], [-8.33, 2.62, 33.64], [-8.98, 0.41, 32.99], [-6.0, 5.97, 32.53], [-6.83, 3.59, 31.68], [-10.35, 0.45, 31.03], [-10.57, 4.92, 30.28], [-8.43, 3.51, 29.48], [-9.32, 1.32, 29.0], [-6.33, 6.76, 28.6], [-6.91, 4.52, 27.86], [-11.02, 1.44, 27.05], [-5.46, 7.97, 26.37], [-8.11, 5.29, 25.97], [-11.38, 3.39, 25.01], [-7.33, -0.01, 45.1], [-7.79, -1.97, 44.0], [-4.26, 9.87, 44.25], [-10.81, 5.82, 43.46], [-9.83, -2.32, 42.91], [-14.49, 6.8, 42.14], [-12.13, 5.83, 41.44], [-8.43, -1.35, 40.88], [-4.39, 10.79, 39.96], [-11.07, 6.69, 39.5], [-10.2, -1.45, 38.85], [-14.7, 7.93, 38.2], [-12.69, 6.72, 37.74], [-8.69, -0.48, 36.89], [-6.42, -1.69, 36.24], [-11.38, 7.58, 35.6], [-10.25, -0.59, 34.75], [-11.14, -2.76, 34.29], [-13.16, 7.45, 33.64], [-13.81, 5.24, 32.99], [-6.96, -0.79, 32.53], [-11.66, 8.42, 31.68], [-3.59, 9.15, 31.03], [-11.53, -1.82, 30.38], [-13.3, 8.3, 29.64], [-14.22, 6.17, 29.01], [-7.48, 0.04, 28.21], [-7.95, -2.3, 28.07], [-4.12, 10.21, 27.12], [-7.72, -0.56, 24.65], [-9.07, -2.48, 25.95], [-11.4, -3.16, 24.77]], "largest_force_eV_per_A": 0.042}, "notes_on_the_results": {"warnings": ["AlP's bare levels, and so the dipole, are those of its partly filled plane, and may be far from a real surface's. So may the line-up, where the crystals hardly bond.", "The joined cell has rearranged, moving an atom of Ag in AgAlSe₂ by 2.9 Å, and another search could end elsewhere.", "The crystals have begun to react or mix, and the values include that. These atoms have lost at least half of their shortest bonds to their own crystal, and are bonded to the other: 2 Ag of AgAlSe₂ (from Se to P).", "Alone, the slab of AlP has rearranged, moving an atom of Al by 1.3 Å. Its bare levels are that slab's, and the work is measured against it."]}, "run_times": ["structure search with the learned potential PET-MAD and D3 (268 atoms): 1,017 s on 16 vCPUs (AMD EPYC).", "r²SCAN+rVV10 potentials and edges of a bulk crystal in our DFT code, 2 runs (2 to 8 atoms): 6 to 12 s each on 16 vCPUs (AMD EPYC).", "HSE06 band edges of a bulk crystal in our DFT code, 2 runs (2 to 8 atoms): 4 to 9 s each on 16 vCPUs (AMD EPYC).", "r²SCAN+rVV10 relaxation of a slab in our DFT code, 7 runs (128 to 268 atoms): 108 to 1,448 s each on 16 vCPUs (Intel Xeon).", "r²SCAN+rVV10 single point of a slab in our DFT code, 7 runs (128 to 268 atoms): 60 to 422 s each on 16 vCPUs (AMD EPYC, Intel Xeon)."]}